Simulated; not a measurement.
{"material": "amorphous Si₇₂La₂₃Al₅ oxynitride with 31% N", "family": "silicate, aluminate and oxynitride glasses", "design": {"Al": 5, "Mg": 0, "Sr": 0, "La": 23, "Y": 0, "Sc": 0, "Ta": 0, "Ti": 0, "nitrogen": 31}, "nominal_atomic_percent": {"Si": 27.58, "La": 8.81, "Al": 1.92, "O": 42.57, "N": 19.12}, "method": "One small cell of this glass, which a learned potential quenched from the melt. r²SCAN in the DFT code relaxed the atoms without spin, in a cell whose volume the potential had set, and HSE06 was run on the result. A gap lies between a cell's highest filled and lowest empty levels at Γ, so tail and defect states count. The formation energy is from the elements' crystals and O₂ and N₂ molecules, with no correction. The quench is many orders of magnitude faster than any real melt's, and the glass has no hydrogen or pores, so a deposited film may be denser or lighter. This composition may crystallise, unmix or lose nitrogen when it is really melted.", "check_against_measurements": "None of these values has been checked against measurements.", "atoms_in_the_cell": {"Al": 2, "La": 7, "N": 15, "O": 35, "Si": 22}, "shows_crystalline_order": false, "formation_energy_ev_per_atom": -2.515, "r2scan_gap_ev": 3.588, "hse06_gap_ev": 4.922, "relaxation": {"converged": true, "steps": 7, "energy_change_ev": -0.097, "largest_force_left_ev_per_angstrom": 0.051}, "structure_from_the_learned_potential": {"cubic_cell_side_angstrom": 10.293, "positions_angstrom": {"Al": [[9.586, 6.6, 6.963], [8.135, 4.221, 7.995]], "La": [[1.831, 3.395, 7.025], [2.911, 4.0, 0.486], [8.151, 0.395, 2.857], [5.661, 4.044, 4.745], [6.585, 2.725, 0.563], [0.053, 4.396, 3.86], [3.022, 9.886, 6.379]], "N": [[1.338, 2.06, 4.98], [6.636, 8.146, 9.255], [6.063, 6.203, 3.12], [4.983, 0.452, 5.232], [2.21, 7.664, 4.281], [0.737, 2.156, 9.793], [8.336, 6.997, 2.551], [5.444, 8.371, 6.669], [1.778, 9.798, 9.825], [1.418, 2.782, 2.272], [0.779, 6.306, 2.292], [6.921, 8.93, 4.198], [5.25, 5.958, 8.017], [2.864, 7.184, 6.974], [0.732, 9.705, 5.658]], "O": [[2.152, 5.053, 8.692], [3.459, 6.079, 2.286], [7.593, 4.56, 1.445], [0.477, 7.097, 8.158], [10.153, 8.704, 3.256], [2.622, 1.271, 7.948], [9.467, 0.079, 9.252], [7.235, 9.94, 6.828], [4.156, 3.78, 6.71], [0.123, 0.374, 1.423], [4.902, 4.106, 1.836], [8.013, 4.59, 4.042], [4.343, 6.17, 5.34], [2.571, 8.431, 1.723], [5.015, 3.58, 9.278], [3.297, 1.807, 0.203], [10.204, 1.615, 7.154], [8.065, 7.389, 7.172], [6.774, 0.36, 0.322], [6.658, 3.859, 7.055], [3.776, 2.71, 4.016], [4.421, 9.303, 10.267], [2.733, 7.309, 9.69], [9.472, 4.821, 7.039], [5.955, 1.623, 2.961], [6.283, 8.567, 1.688], [10.151, 7.039, 5.354], [1.884, 5.066, 5.241], [8.484, 2.687, 8.865], [7.498, 5.36, 9.196], [9.902, 8.284, 0.662], [5.359, 6.285, 0.407], [3.146, 0.63, 3.203], [9.064, 1.236, 4.697], [9.031, 2.396, 1.654]], "Si": [[4.612, 1.206, 3.778], [6.839, 7.786, 3.006], [9.884, 7.495, 2.118], [6.996, 8.491, 7.594], [2.235, 7.12, 2.616], [5.227, 4.222, 7.831], [0.152, 9.689, 0.092], [5.012, 5.717, 1.888], [7.621, 5.464, 2.716], [2.675, 6.454, 5.385], [2.265, 2.02, 3.559], [0.255, 2.035, 1.249], [1.988, 6.654, 8.399], [6.286, 6.424, 9.341], [0.587, 8.338, 4.699], [2.226, 1.151, 9.527], [0.109, 0.988, 5.56], [9.702, 1.626, 8.727], [2.937, 8.719, 0.18], [6.169, 9.568, 5.552], [4.606, 6.934, 6.826], [6.051, 9.223, 0.204]]}}, "structure_relaxed_by_dft": {"cubic_cell_side_angstrom": 10.293, "positions_angstrom": {"Al": [[9.575, 6.595, 6.972], [8.144, 4.215, 7.97]], "La": [[1.805, 3.417, 7.031], [2.891, 4.027, 0.488], [8.152, 0.39, 2.83], [5.625, 4.07, 4.754], [6.57, 2.724, 0.527], [0.025, 4.398, 3.861], [3.027, 9.892, 6.396]], "N": [[1.348, 2.052, 5.005], [6.658, 8.131, 9.257], [6.054, 6.213, 3.117], [5.005, 0.446, 5.24], [2.211, 7.674, 4.279], [0.743, 2.15, 9.791], [8.337, 6.983, 2.543], [5.436, 8.373, 6.673], [1.795, 9.815, 9.825], [1.42, 2.784, 2.302], [0.789, 6.314, 2.284], [6.956, 8.93, 4.219], [5.245, 5.957, 8.017], [2.845, 7.163, 6.979], [0.744, 9.706, 5.658]], "O": [[2.126, 5.058, 8.707], [3.461, 6.099, 2.263], [7.554, 4.557, 1.427], [0.451, 7.09, 8.184], [10.15, 8.703, 3.264], [2.661, 1.309, 7.963], [9.467, 0.085, 9.269], [7.267, 9.904, 6.835], [4.148, 3.81, 6.684], [0.145, 0.389, 1.441], [4.882, 4.114, 1.842], [7.984, 4.576, 4.027], [4.338, 6.182, 5.339], [2.576, 8.453, 1.72], [4.99, 3.576, 9.261], [3.311, 1.824, 0.226], [10.181, 1.607, 7.152], [8.018, 7.327, 7.143], [6.786, 0.352, 0.292], [6.649, 3.868, 7.038], [3.792, 2.701, 4.01], [4.439, 9.303, 10.271], [2.738, 7.322, 9.682], [9.497, 4.804, 7.023], [5.934, 1.58, 2.917], [6.317, 8.582, 1.694], [10.169, 7.023, 5.365], [1.896, 5.052, 5.222], [8.472, 2.673, 8.849], [7.495, 5.332, 9.184], [9.9, 8.307, 0.677], [5.377, 6.272, 0.398], [3.13, 0.601, 3.262], [9.073, 1.242, 4.681], [9.054, 2.44, 1.659]], "Si": [[4.619, 1.184, 3.78], [6.847, 7.794, 3.026], [9.885, 7.5, 2.123], [6.994, 8.464, 7.592], [2.242, 7.142, 2.614], [5.218, 4.223, 7.822], [0.167, 9.707, 0.105], [5.015, 5.722, 1.876], [7.6, 5.456, 2.698], [2.663, 6.455, 5.384], [2.276, 2.013, 3.581], [0.263, 2.044, 1.262], [1.963, 6.655, 8.412], [6.302, 6.413, 9.33], [0.577, 8.338, 4.711], [2.251, 1.172, 9.532], [0.101, 0.979, 5.564], [9.695, 1.62, 8.724], [2.948, 8.727, 0.174], [6.183, 9.562, 5.564], [4.588, 6.936, 6.836], [6.075, 9.215, 0.201]]}}, "run_times": ["a learned potential's quench at 7 K/ps in LAMMPS, 4 melts to a run, 4 runs (402 atoms): 4,635 to 4,738 s each on 4 vCPUs (AMD EPYC).", "a learned potential's quench of 6 small cells in LAMMPS (78 atoms): 272 s on 4 vCPUs (AMD EPYC).", "r²SCAN relaxation, 6 runs (78 to 81 atoms): 37 to 182 s each on 16 vCPUs (AMD EPYC, Intel Xeon).", "r²SCAN single point, 6 runs (78 to 81 atoms): 7 to 21 s each on 16 vCPUs (AMD EPYC, Intel Xeon).", "HSE06 single point, 6 runs (78 to 81 atoms): 13 to 23 s each on 16 vCPUs (AMD EPYC, Intel Xeon)."]}